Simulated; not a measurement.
{"formula": "EuAcCl4", "space_group": "C2/c", "property": "magnetic ground state among collinear orders", "method": {"name": "r²SCAN+rVV10", "program": "dft", "known_error": "On compounds whose moments are Eu's in our tests, it told rightly whether a magnet has a net moment or is an antiferromagnet in 40 of 65, gave a net moment to 25 of the 51 antiferromagnets, and gave moments to all 6 that have no magnetic order."}, "notes": ["The moments are spins alone, and a site's is that within a sphere whose radius is about 0.4 of its atom's shortest bond.", "The values with spin–orbit coupling rest on a further run, with no atom moved and the spins started along c. All the others leave it out.", "The polarisation is averaged over about 0.1 eV.", "r²SCAN can make the volume of a compound of divalent Eu 5% too small."], "caution": "Some of these results are doubtful; see the notes after them.", "values": {"magnetic_order": "ferromagnetic", "kind_of_order_is_decided_in_this_method": false, "net_moment_μB_per_formula_unit": 7.06, "magnetisation_T": 0.48, "site_moments_μB": {"Eu": 6.91}, "spin_polarisation_at_fermi_level_percent": 52, "with_spin_orbit": {"sizes_of_spin_moments_μB": {"Eu": 6.89}, "net_spin_moment_μB_per_formula_unit": 7.14}, "without_it_on_the_same_k_points": {"sizes_of_spin_moments_μB": {"Eu": 6.91}, "net_spin_moment_μB_per_formula_unit": 7.17}, "list_of_orders": [{"order": "spins opposed in half of the Eu–Eu pairs at 4.83 Å and none at 4.93 Å", "energy_meV_per_magnetic_atom": -0.5}, {"order": "parallel spins", "energy_meV_per_magnetic_atom": 0}, {"order": "spins opposed in all of the Eu–Eu pairs at 4.83 Å and all at 4.93 Å", "energy_meV_per_magnetic_atom": 0.4}, {"order": "spins opposed in half of the Eu–Eu pairs at 4.83 Å and all at 4.93 Å", "energy_meV_per_magnetic_atom": 0.5}]}, "structure": {"cell": {"a": 9.345, "b": 12.781, "c": 7.181, "beta": 127.47}, "sites": [["Ac", "4e", 0, 0.0113, 0.25], ["Eu", "4e", 0, 0.6324, 0.25], ["Cl", "8f", 0.1224, 0.1822, 0.0692], ["Cl", "8f", 0.1865, 0.4408, 0.244]], "relaxed_in": "r²SCAN+rVV10", "starting_structure": "a guess, made by putting other elements into a known structure and scaling its cell"}, "ground_state": {"method": "r²SCAN+rVV10", "program": "dft", "energy_above_hull_meV_per_atom": 112}, "notes_on_the_results": {"notes": ["By their coarse meshes of k-points, the list's energies can be several meV off.", "The magnetic order is undecided, since the lowest states are too close to rank with confidence. One of them has opposed spins and no net moment, and the values are for another.", "This is the lowest state found from nine collinear starts. The list's distances and energies, per Eu, are from rougher runs with fewer k-points, on the structure relaxed from parallel spins. With the full k-points, and relaxed only where that promised a gain, the best other state lies 0.7 meV per Eu higher. The list leaves out further states, from +0.8 up.", "r²SCAN puts europium's filled 4f states too high, which often closes a gap, and then makes its magnetic order and spin polarisation unreliable. In that functional the crystal's electrons nearly fill whole bands, so the real one may well be a semiconductor.", "Spin–orbit coupling takes the ground state's density of states at the Fermi level from 0.14 to 0.10 per eV per atom.", "r²SCAN+rVV10 can choose the wrong magnetic order in a metal."]}}